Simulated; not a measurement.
{"formula": "Gd4OsBr4", "space_group": "C2/c", "property": "magnetic ground state among collinear orders", "method": {"name": "r²SCAN+rVV10", "program": "dft", "known_error": "On compounds whose moments are Gd's in our tests, it told rightly whether a magnet has a net moment or is an antiferromagnet in 74 of 88, and gave a net moment to 14 of the 68 antiferromagnets. Its competing phases and elements may have used any of our builds. Put on one zero, their energies agreed within 0.13 meV per atom in nine of ten, but about one magnetic run in fifty ended in another state."}, "notes": ["The moments are spins alone, and a site's is that within a sphere whose radius is about 0.4 of its atom's shortest bond.", "A label such as Gd1 counts that element's sites, in the structure's order.", "The values with spin–orbit coupling rest on a further run, with no atom moved and the spins started along c. All the others leave it out."], "caution": "Some of these results are doubtful; see the notes after them.", "values": {"magnetic_order": "antiferromagnetic", "kind_of_order_is_decided_in_this_method": true, "net_moment_μB_per_formula_unit": 0.0, "site_moments_μB": {"Gd1": [7.13, -7.13], "Gd2": [7.12, -7.12]}, "with_spin_orbit": {"sizes_of_spin_moments_μB": {"Gd": 7.1}}, "without_it_on_the_same_k_points": {"sizes_of_spin_moments_μB": {"Gd": 7.12}}, "list_of_orders": [{"order": "the ground state's order (spins opposed in all of the Gd1–Gd2 pairs at 3.42 Å and none at 3.64 Å)", "energy_meV_per_magnetic_atom": -33}, {"order": "spins opposed in half of the Gd1–Gd2 pairs at 3.42 Å and half at 3.64 Å", "energy_meV_per_magnetic_atom": -31}, {"order": "spins opposed in half of the Gd1–Gd2 pairs at 3.42 Å and all at 3.64 Å", "energy_meV_per_magnetic_atom": -31}, {"order": "Gd opposed to Os (spins opposed in none of the Gd1–Gd2 pairs at 3.42 Å, none at 3.64 Å and all of the Gd2–Os pairs at 2.92 Å) (0.4 μB on Os)", "energy_meV_per_magnetic_atom": 0}]}, "structure": {"cell": {"a": 12.713, "b": 12.593, "c": 6.531, "beta": 91}, "sites": [["Gd", "8f", 0.0779, 0.1757, 0.4917], ["Gd", "8f", 0.1741, 0.078, 0.008], ["Os", "4e", 0, 0.9962, 0.25], ["Br", "8f", 0.1153, 0.3033, 0.0801], ["Br", "8f", 0.1965, 0.3893, 0.5828]], "relaxed_in": "r²SCAN+rVV10", "starting_structure": "a guess, made by putting other elements into another crystal's structure, and relaxing or resizing it with learned potentials"}, "ground_state": {"method": "r²SCAN+rVV10", "program": "dft", "energy_above_hull_meV_per_atom": 0}, "notes_on_the_results": {"notes": ["By their coarse meshes of k-points, the list's energies can be several meV off.", "Spins are opposed in all of the Gd1–Gd2 pairs at 3.43 Å and in none at 3.62 Å. The spins form (110) layers 1.4 to 4.4 Å apart, two up and two down. The pairs that Br bridges at over 140° are Gd–Br–Gd at 5.97 Å (157°) and 6.00 Å (160°), all opposed.", "This is the lowest state found from 80 collinear starts. The list's distances and energies, per Gd, are from rougher runs with fewer k-points, on the structure relaxed from parallel spins. With the two compared states relaxed and with the full k-points, this state lies 34 meV per Gd below the state that parallel spins led to. Some spins of a parallel start turned over by themselves, so there is no relaxed parallel state to compare with. The list leaves out further states, from −30 up.", "In r²SCAN+rVV10, a gap as narrow as this crystal's is often half the real one, or less."]}}